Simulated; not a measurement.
{"formula": "Cm2O2Se", "space_group": "P-3m1", "property": "magnetic ground state among collinear orders", "method": {"name": "r²SCAN", "program": "dft", "known_error": "On compounds of Ce, Yb and the actinides in our tests, it told rightly whether a magnet has a net moment or is an antiferromagnet in 29 of 41, and gave moments to 30 of 43 that have no magnetic order."}, "notes": ["The moments are spins alone, and a site's is that within a sphere whose radius is about 0.4 of its atom's shortest bond.", "The values with spin–orbit coupling rest on a further run, with no atom moved and the spins started along c. All the others leave it out.", "Nearly all the compounds of Cm from which the hull is built are copies of like elements' compounds, so a missing competing phase is likelier than usual.", "The fillings of the 5f orbitals in these states weren't compared, so some of the difference between them may not be a coupling of the spins.", "The gap in r²SCAN is typically 20 to 30% too narrow, by our tests.", "With spin–orbit coupling a gap in r²SCAN is usually too narrow, so it needn't be nearer the real one than the gap without."], "caution": "Some of these results are doubtful; see the notes after them.", "structure": {"cell": {"a": 3.95, "c": 6.961}, "sites": [["Cm", "2d", "1/3", "2/3", 0.2879], ["O", "2d", "1/3", "2/3", 0.6247], ["Se", "1a", 0, 0, 0]], "relaxed_in": "r²SCAN", "starting_structure": "a guess, made by putting other elements into another crystal's structure, with its cell estimated from like compounds, by learned potentials and a fit to DFT's volumes"}, "values": {"magnetic_order": "antiferromagnetic", "kind_of_order_is_decided_in_this_method": true, "net_moment_μB_per_formula_unit": 0.0, "site_moments_μB": {"Cm": [6.37, -6.37]}, "with_spin_orbit": {"sizes_of_spin_moments_μB": {"Cm": 6.19}}, "without_it_on_the_same_k_points": {"sizes_of_spin_moments_μB": {"Cm": 6.37}}, "list_of_orders": [{"order": "the ground state's order (spins opposed in 2/3 of the Cm–Cm pairs at 3.74 Å, 2/3 at 4.62 Å, 1/3 at 5.44 Å and 1/3 at 6.08 Å)", "energy_meV_per_magnetic_atom": -29}, {"order": "spins opposed in 2/3 of the Cm–Cm pairs at 3.74 Å, 1/3 at 4.62 Å, none at 5.44 Å and all at 6.08 Å", "energy_meV_per_magnetic_atom": -28}, {"order": "spins opposed in 2/3 of the Cm–Cm pairs at 3.74 Å, 2/3 at 4.62 Å, none at 5.44 Å and none at 6.08 Å", "energy_meV_per_magnetic_atom": -28}, {"order": "spins opposed in all of the Cm–Cm pairs at 3.74 Å, all at 4.62 Å, all at 5.44 Å and all at 6.08 Å", "energy_meV_per_magnetic_atom": -25}, {"order": "parallel spins", "energy_meV_per_magnetic_atom": 0}]}, "ground_state": {"method": "r²SCAN", "program": "dft", "energy_above_hull_meV_per_atom": 0}, "notes_on_the_results": {"notes": ["By their coarse meshes of k-points, the list's energies can be several meV off.", "Spins are opposed in 2/3 of the Cm–Cm pairs at 3.73 Å and in 2/3 at 3.95 Å. The pairs that Se bridges at over 140° are Cm–Se–Cm at 6.07 Å (180°), 1/3 opposed.", "This is the lowest state found from nine collinear starts. The list's distances and energies, per Cm, are from rougher runs with fewer k-points, on the structure relaxed from parallel spins. With the two compared states relaxed and with the full k-points, this state lies 29 meV per Cm below parallel spins. The list leaves out further states, from −24 up."]}}